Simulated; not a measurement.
{"property": "migration barrier, by several methods", "host": "Y2O3", "host_structure": "bixbyite", "defect": "vacancy of Y", "charge": -3, "unpaired_electrons": 0, "definition": "One hop of an atom of Y into the fully charged vacancy, over the second shortest distance between two sites of that element (in r²SCAN's perfect crystal, 3.53 Å), counted from the lower of its two ends. It had one elastic band, and no other path or form was sought, so it needn't be the barrier to long-range diffusion. That charge needn't be the stable one. That element also has another sort of site, where the vacancy's energy isn't compared here.", "in_every_method": "The structures are r²SCAN's, in fixed supercells on the host's r²SCAN lattice, and the other methods' values are at those. A method shares the doubts of those that it builds on. There is no zero-point, thermal or spin–orbit term, and the two functionals have no added dispersion term. The supercells have no spin polarisation. A charged cell has a uniform background, and no correction, which would nearly cancel in a barrier.", "check_against_measurements": "The measured barriers were in cubic halides, LiH, MgO and SrTiO₃, and all but one were under 1 eV, so they say little of other oxides, nitrides or higher charges, whose errors may be several times as large.", "methods": [{"method": "r²SCAN", "program": "dft", "how": "Plane-wave PAW DFT at 520 eV, in 320 sites. The structures were relaxed with Γ alone, and the value is from single points with one mean-value k-point.", "known_error": "It missed 18 measured barriers of vacancies in simple salts and oxides by 0.10 eV on average (at worst 0.34 too low).", "barrier_eV": 2.86, "energies_of_the_band's_images_as_relaxed_eV": [0.0, 0.86, 2.87, 2.46, 2.04, 0.45, 0.0]}, {"method": "HSE06", "program": "dft", "how": "r²SCAN's value, plus the change from r²SCAN to HSE06 in self-consistent single points, in 80 sites at 520 eV with 2×2×2 k-points.", "known_error": "It missed 18 measured barriers of vacancies in simple salts and oxides by 0.12 eV on average (at worst 0.38 too low).", "barrier_eV": 2.83}, {"method": "RPA+ on r²SCAN's orbitals", "program": "dft", "how": "r²SCAN's value, plus the change from r²SCAN to exact exchange with random-phase correlation and a local short-range correction, evaluated once on r²SCAN's orbitals. That is for the whole cell of 80 sites at 500 eV, without the cores' correlation, at the one k-point (½, ½, 0).", "known_error": "It missed 18 measured barriers of vacancies in simple salts and oxides by 0.09 eV on average (at worst 0.33 too low). Another k-point moved its change by up to 0.24 eV in a test with a small gap, and by 0.03 or less in four others.", "barrier_eV": 2.97, "each_run_with_its_scf": ["13.9 minutes on 32 vCPUs, with 18 GiB", "14.8 minutes on 32 vCPUs, with 18 GiB"]}, {"method": "RPA+ on HSE06's orbitals", "program": "dft", "how": "HSE06's value, plus the change from HSE06 to exact exchange with random-phase correlation and a local short-range correction, evaluated once on HSE06's orbitals. That is for the whole cell of 80 sites at 500 eV, without the cores' correlation, at the one k-point (½, ½, 0).", "known_error": "It missed 18 measured barriers of vacancies in simple salts and oxides by 0.09 eV on average (at worst 0.34 too low). Other k-points moved its change by up to 0.05 eV in five hops in Si and Ge.", "barrier_eV": 2.98, "each_run_with_its_scf": ["18.3 minutes on 32 vCPUs, with 21 GiB", "18.1 minutes on 32 vCPUs, with 21 GiB"]}, {"method": "CCSD(T) embedded in RPA+", "program": "dft", "how": "The value in RPA+ on HSE06's orbitals, plus the change when coupled cluster with singles, doubles and perturbative triples replaces it for 64 electrons on and around 1 Y and 7 O, in the same cell and at the same k-point. It keeps about 8 to 11 virtual natural orbitals for each occupied one, with an MP2 correction for more. The rest of the crystal stays in RPA+.", "known_error": "It missed 18 measured barriers of vacancies in simple salts and oxides by 0.09 eV on average (at worst 0.34 too low). A larger region or more virtual orbitals moved it by up to 0.03 eV in five simple closed-shell hops.", "barrier_eV": 3.01, "each_run_with_its_scf_and_rpa": ["53.4 minutes on 32 vCPUs, with 40 GiB", "51.8 minutes on 32 vCPUs, with 40 GiB"]}], "warnings_in_those_runs": {"correlation_precision": "With these settings, the correlated method runs partly below double precision."}, "structures": {"about": "r²SCAN's places in the smaller cell, in Å, of the atoms near the change, at the minimum and then at the saddle, where like atoms are paired by nearness. A star marks CCSD(T)'s region.", "unit_cell_ang": [[-5.305, 5.305, 5.305], [5.305, -5.305, 5.305], [5.305, 5.305, -5.305]], "supercell_ang": [[0.0, 10.609, 0.0], [10.609, 0.0, 0.0], [0.0, 0.0, -10.609]], "atoms": ["Y* 0.00 0.00 0.00 → 1.34 -0.48 -0.08", "O* 0.88 -0.82 -1.80 → 0.96 -0.87 -2.06", "O* 1.05 -1.25 1.50 → 1.24 -1.43 1.76", "O* 1.57 1.46 0.79 → 1.70 1.41 0.89", "O* -1.70 -1.34 0.79 → -1.67 -1.45 0.85", "O* -1.26 1.13 -1.62 → -1.29 1.17 -1.68", "O* -1.33 1.54 1.26 → -1.45 1.71 1.38", "O* 4.30 -0.82 1.07 → 3.93 -0.80 0.94", "Y 2.62 0.02 2.23 → 2.66 0.07 2.57", "O 3.62 1.46 -1.51 → 3.47 1.36 -1.55"]}, "run_times": ["r²SCAN relaxation of the crystal, in the DFT code (40 atoms): 29 s on 16 vCPUs (AMD EPYC).", "r²SCAN relaxation, in the DFT code, 4 runs (79 to 319 atoms): 18 to 98 s each on 16 vCPUs (AMD EPYC).", "r²SCAN elastic band, in the DFT code, 2 runs (79 to 319 atoms): 60 to 296 s each on 32 vCPUs (AMD EPYC).", "r²SCAN single point, in the DFT code, 4 runs (79 to 319 atoms): 19 to 136 s each on 16 vCPUs (AMD EPYC).", "HSE06 single point, in the DFT code, 2 runs (79 atoms): 106 to 126 s each on 16 vCPUs (AMD EPYC).", "RPA+ single point on r²SCAN's orbitals, in the DFT code, 2 runs (79 atoms): 833 to 890 s each on 32 vCPUs (AMD EPYC).", "RPA+ single point on HSE06's orbitals, in the DFT code, 2 runs (79 atoms): 1,090 to 1,101 s each on 32 vCPUs (AMD EPYC).", "CCSD(T) within RPA+ single point on HSE06's orbitals, in the DFT code, 2 runs (79 atoms): 3,106 to 3,208 s each on 32 vCPUs (AMD EPYC)."]}